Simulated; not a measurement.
{"material": "P4bm Ba₂TiSi₂O₈(110) on Pmc2₁ AlGaN₂(010) [wurtzite (10-10)]", "family": "junctions of semiconductors and insulators", "design": {"substrate": "AlGaN2", "film": "Ba2TiSi2O8", "fit": 1}, "method": "One abrupt interface between two stoichiometric slabs in vacuum, at 0 K, with the film strained to the substrate. Indices are on the axes of each space group's standard setting. Each crystal was relaxed beforehand in r²SCAN+rVV10 in VASP. The learned potential PET-MAD ranked its faces and endings, and with D3 chose the arrangement, and but for magnetic metals and some other magnets set the film's thinning and inner displacements and each slab's far face, which DFT holds as they are. r²SCAN+rVV10 in our DFT code (PAW, 480 eV, dipole correction) relaxed up to 6 Å on each side of the interface, and the same atoms of each slab alone, for up to three pairs of endings. The values are those of the pair with the highest work of separation less the cost of its two cuts, which is the potential's less what the bare slabs gain in DFT. Band edges are those of the unstrained bulk crystals in HSE06, plus any spin–orbit shift from r²SCAN in VASP, lined up by the atoms' potentials in each slab's middle, and followed to the interface along any field there.", "check_against_measurements": {"summary": "The valence offsets were compared with published measurements on 103 pairs, whatever face was measured, and the conduction offsets on 40, many of them derived from measured gaps. They were 0.91 and 0.93 eV off (root mean square). Half of the valence offsets were within 0.38 eV, but 19 missed by over 1 eV, and the worst by 3.9 eV. Sorted afterwards, those with a face that is said to be made neutral by a partly filled plane, or with a warning of a field, did no better than predicting no change, and those with a gap of over 6 eV were about 1.2 eV off. The work and the dipole are unchecked. About a fifth of the library was added after this comparison: most of its magnets, ordered alloys and semimetals, every crystal of over 24 atoms, and those with Pr, Nd or a noble gas.", "properties": {"valence offset": {"bar": "missed, with a mean error in a change of 0.92 eV, against a bar of 0.35 and 1.76 for predicting no change", "least_change_taken_as_resolved": "0.95 eV"}, "conduction offset": {"bar": "missed, with a mean error in a change of 0.70 eV, against a bar of 0.35 and 1.42 for predicting no change", "least_change_taken_as_resolved": "0.95 eV"}}}, "warnings": ["Under this face, AlGaN₂'s ordered cell has planes with unlike shares of Ga and Al, where a random alloy's are alike. So its bare levels and the values belong to this ordering and ending, and needn't be the alloy's.", "AlGaN₂ is a small ordered cell, which stands for a crystal whose mixed atoms are usually disordered. Its gap and band edges may differ from a random one's by a few tenths of an eV.", "Only those faces of Ba₂TiSi₂O₈ that have small cells were tried, so it may have one of lower energy.", "Nothing tests how far the two crystals would react in time, or whether this interface could be grown. Other faces, endings or oxygen contents can give very different values."], "caution": "Some of these results are doubtful; see the notes after them.", "substrate": {"formula": "AlGaN2", "space_group": "Pmc2_1", "lattice_lengths_A": [3.141, 5.435, 5.088], "face": "(010)", "cells_in_the_ending": 1, "outer_planes_before_relaxing": "GaN, AlN at 0.9 Å, AlN at 2.7 Å", "on_the_relaxed_bare_face": "each element's outermost atom lies at a depth of 0.0 Å for N, 0.2 Å for Ga and 0.8 Å for Al", "hse06_gap_eV": 4.39, "r2scan_rvv10_gap_without_spin_orbit_coupling_eV": 3.55, "spin_orbit_coupling_included": true, "bare_ionisation_energy_eV": 6.84, "bare_electron_affinity_eV": 2.45}, "film": {"formula": "Ba2TiSi2O8", "space_group": "P4bm", "lattice_lengths_A": [8.534, 8.534, 5.156], "face": "(110)", "cells_in_the_ending": 1, "outer_planes_before_relaxing": "TiO, BaO₂ at 0.8 Å, SiO₃ at 1.6 Å (the cut goes through a plane of Ti₂O₂, and leaves it partly filled, with TiO)", "on_the_relaxed_bare_face": "each element's outermost atom lies at a depth of 0.0 Å for O, 0.9 Å for Ti, 1.4 Å for Ba and 1.8 Å for Si", "note": "The lattice lengths are the unstrained crystal's, and the bare levels the strained film's.", "hse06_gap_eV": 5.86, "r2scan_rvv10_gap_without_spin_orbit_coupling_eV": 4.41, "spin_orbit_coupling_included": true, "bare_ionisation_energy_eV": 8.33, "bare_electron_affinity_eV": 2.47}, "fit": "1 cell of Ba₂TiSi₂O₈(110) on 4 of AlGaN₂(010), with [001] along [001], in 63.9 Å² and 206 atoms; the film is strained by +4.1% and −1.3% in the plane and −0.9% along its normal", "values": {"valence_offset_eV": -1.29, "conduction_offset_eV": 0.18, "work_of_separation_J_per_m2": 1.32, "shortest_distance_across_A": 1.87, "interface_dipole_eV": 0.2, "alignment": "straddling (type I), with the lower conduction edge in AlGaN₂ and the higher valence edge in AlGaN₂"}, "standard_errors": {}, "definitions": {"valence_offset_eV": "The film's valence edge less the substrate's.", "conduction_offset_eV": "The film's conduction edge less the substrate's.", "work_of_separation_J_per_m2": "The energy to part the interface into two relaxed slabs, with the film still strained.", "shortest_distance_across_A": "The shortest distance between an atom of the substrate and one of the film.", "interface_dipole_eV": "How far joining raises the film's levels against the substrate's, from where a common vacuum level puts them."}, "search": ["the learned potential PET-MAD, with D3's dispersion, relaxed 32 placings, and has a work of separation of 1.33 J/m² for this one", "AlGaN₂ ends, before relaxing and in one cell of its face, in GaN, AlN at 0.9 Å, AlN at 2.7 Å", "Ba₂TiSi₂O₈ ends, before relaxing and in one cell of its face, in TiO, BaO₂ at 0.8 Å, SiO₃ at 1.6 Å (the cut goes through a plane of Ti₂O₂, and leaves it partly filled, with TiO)", "AlGaN₂'s indices are on its ordered cell's axes, and its (010) is the (10-10) face of its parent wurtzite"], "other_endings": [], "bonding": "shortest distance across 1.87 Å (O–Ga, the film's atom first); contacts within 1.17 times their covalent radii and 0.7 Å of both atoms' shortest: O–Ga 3.1 per nm² at 1.87–1.92 Å, Ti–N 1.6 per nm² at 1.90 Å, Ba–N 1.6 per nm² at 3.10 Å, Ba–Ga 1.6 per nm² at 3.24 Å", "structure": {"cell_A": [[0.0, 5.088, 0.0], [-12.566, 0.0, 0.0], [0.0, 0.0, 53.76]], "symbols": "Ga N Al N N Al N Ga Ga N Al N N Al N Ga Ga N Al N N Al N Ga Ga N Al N N Al N Ga Ga N Al N N Al N Ga Ga N Al N N Al N Ga Ga N Al N N Al N Ga Ga N Al N N Al N Ga Ga N Al N N Al N Ga Ga N Al N N Al N Ga Ga N Al N N Al N Ga Ga N Al N N Al N Ga Ga N Al N N Al N Ga Ga N Al N N Al N Ga Ga N Al N N Al N Ga Ga N Al N N Al N Ga Ti O O O Ba Si O O O Ba Ba Si Si O O O O O O O Si Ba O O Ti Ti O O O O Ba Si O O O Ba Ba Si Si O O O O O O O Si Ba O O Ti Ti O O O O Ba Si O O O Ba Ba Si Si O O O O O O O Si Ba O O Ti O", "substrate_atoms": 128, "positions_from_the_learned_potential_A": [[-9.42, 0.17, 7.51], [-9.42, 1.96, 7.29], [-7.85, 2.53, 8.06], [-7.85, 4.42, 8.16], [-7.85, 1.89, 9.9], [-7.85, 0.01, 9.98], [-9.42, 4.5, 10.81], [-9.42, 2.53, 10.83], [-9.42, 0.0, 12.67], [-9.42, 1.96, 12.7], [-7.85, 2.54, 13.57], [-7.85, 4.43, 13.6], [-7.85, 1.89, 15.33], [-7.85, 0.0, 15.37], [-9.42, 4.51, 16.24], [-9.42, 2.55, 16.27], [-9.42, 0.0, 18.1], [-9.42, 1.96, 18.13], [-7.85, 2.54, 19.0], [-7.85, 4.43, 19.04], [-7.85, 1.89, 20.77], [-7.85, 0.0, 20.8], [-9.42, 4.51, 21.68], [-9.42, 2.55, 21.71], [-9.42, 5.09, 23.52], [-9.42, 1.96, 23.57], [-7.83, 2.57, 24.37], [-7.87, 4.45, 24.46], [-7.85, 1.92, 26.21], [-7.84, 0.03, 26.27], [-9.44, 4.57, 27.09], [-9.43, 2.79, 26.7], [-6.28, 0.17, 7.51], [-6.28, 1.96, 7.29], [-4.71, 2.53, 8.06], [-4.71, 4.42, 8.16], [-4.71, 1.89, 9.9], [-4.71, 0.01, 9.98], [-6.28, 4.5, 10.81], [-6.28, 2.53, 10.83], [-6.28, 0.0, 12.67], [-6.28, 1.96, 12.7], [-4.71, 2.54, 13.57], [-4.71, 4.43, 13.6], [-4.71, 1.89, 15.33], [-4.71, 0.0, 15.37], [-6.28, 4.51, 16.24], [-6.28, 2.55, 16.27], [-6.28, 0.0, 18.1], [-6.28, 1.96, 18.13], [-4.71, 2.54, 19.0], [-4.71, 4.43, 19.04], [-4.71, 1.89, 20.77], [-4.71, 0.0, 20.8], [-6.28, 4.51, 21.68], [-6.28, 2.55, 21.71], [-6.26, 5.08, 23.55], [-6.26, 1.96, 23.57], [-4.68, 2.57, 24.45], [-4.72, 4.45, 24.48], [-4.7, 1.9, 26.26], [-4.7, 0.01, 26.35], [-6.32, 4.56, 27.07], [-6.25, 2.76, 26.89], [-3.14, 0.17, 7.51], [-3.14, 1.96, 7.29], [-1.57, 2.53, 8.06], [-1.57, 4.42, 8.16], [-1.57, 1.89, 9.9], [-1.57, 0.01, 9.98], [-3.14, 4.5, 10.81], [-3.14, 2.53, 10.83], [-3.14, 0.0, 12.67], [-3.14, 1.96, 12.7], [-1.57, 2.54, 13.57], [-1.57, 4.43, 13.6], [-1.57, 1.89, 15.33], [-1.57, 0.0, 15.37], [-3.14, 4.51, 16.24], [-3.14, 2.55, 16.27], [-3.14, 0.0, 18.1], [-3.14, 1.96, 18.13], [-1.57, 2.54, 19.0], [-1.57, 4.43, 19.04], [-1.57, 1.89, 20.77], [-1.57, 0.0, 20.8], [-3.14, 4.51, 21.68], [-3.14, 2.55, 21.71], [-3.15, 5.08, 23.55], [-3.13, 1.95, 23.57], [-1.58, 2.54, 24.45], [-1.55, 4.43, 24.44], [-1.56, 1.85, 26.23], [-1.65, 5.05, 26.22], [-3.13, 4.48, 27.01], [-3.13, 2.62, 27.19], [-0.0, 0.17, 7.51], [-12.57, 1.96, 7.29], [-10.99, 2.53, 8.06], [-10.99, 4.42, 8.16], [-11.0, 1.89, 9.9], [-11.0, 0.01, 9.98], [-0.0, 4.5, 10.81], [-0.0, 2.53, 10.83], [0.0, 0.0, 12.67], [0.0, 1.96, 12.7], [-11.0, 2.54, 13.57], [-11.0, 4.43, 13.6], [-11.0, 1.89, 15.33], [-11.0, 0.0, 15.37], [0.0, 4.51, 16.24], [0.0, 2.55, 16.27], [0.0, 0.0, 18.1], [0.0, 1.96, 18.13], [-11.0, 2.54, 19.0], [-11.0, 4.43, 19.04], [-11.0, 1.89, 20.77], [-11.0, 0.0, 20.8], [0.0, 4.51, 21.68], [0.0, 2.55, 21.71], [-0.02, 5.08, 23.52], [-0.01, 1.95, 23.56], [-11.03, 2.55, 24.36], [-11.0, 4.43, 24.45], [-10.99, 1.88, 26.16], [-10.98, 5.08, 26.21], [-12.56, 4.4, 27.1], [-0.0, 2.43, 27.12], [-12.44, 3.95, 46.1], [-12.04, 0.45, 46.47], [-1.53, 3.74, 45.53], [-4.34, 3.69, 45.48], [-9.29, 1.38, 45.23], [-3.02, 4.28, 44.87], [-2.83, 0.75, 44.7], [-11.24, 3.42, 44.79], [-7.61, 3.15, 44.78], [-1.0, 1.49, 43.05], [-5.12, 1.8, 43.93], [-10.9, 4.08, 43.27], [-7.81, 3.91, 43.39], [-2.88, 3.52, 43.36], [-9.4, 3.51, 42.92], [-10.88, 0.58, 43.36], [-7.74, 0.43, 43.48], [-6.97, 3.3, 42.13], [-11.93, 3.48, 42.22], [-3.08, 0.56, 41.78], [-3.09, 4.06, 41.81], [-8.98, 1.43, 41.26], [-4.46, 3.45, 41.16], [-1.79, 3.39, 41.06], [-6.26, 3.9, 40.38], [-12.54, 3.9, 40.38], [-6.36, 0.5, 40.38], [-0.08, 0.5, 40.39], [-8.06, 3.39, 39.59], [-10.76, 3.4, 39.61], [-3.14, 1.55, 39.46], [-9.41, 4.03, 38.93], [-9.46, 0.53, 38.89], [-5.43, 3.34, 38.69], [-0.8, 3.35, 38.68], [-7.25, 1.57, 37.39], [-11.62, 1.54, 37.39], [-4.72, 4.02, 37.39], [-1.54, 4.03, 37.39], [-9.41, 3.39, 37.39], [-3.13, 3.46, 37.4], [-4.74, 0.52, 37.39], [-1.6, 0.53, 37.4], [-0.8, 3.35, 36.11], [-5.43, 3.33, 36.1], [-9.46, 0.53, 35.9], [-9.41, 4.03, 35.86], [-3.14, 1.56, 35.32], [-10.76, 3.4, 35.18], [-8.06, 3.39, 35.19], [-12.54, 3.9, 34.4], [-6.26, 3.9, 34.41], [-0.08, 0.5, 34.4], [-6.36, 0.5, 34.41], [-1.78, 3.36, 33.71], [-4.45, 3.44, 33.64], [-8.98, 1.46, 33.54], [-3.09, 3.98, 32.92], [-3.06, 0.49, 32.84], [-11.92, 3.55, 32.56], [-7.02, 3.26, 32.72], [-0.89, 1.52, 31.79], [-5.24, 1.6, 31.13], [-10.87, 4.24, 31.54], [-7.78, 3.84, 31.38], [-2.93, 3.24, 31.45], [-9.42, 3.49, 31.72], [-10.76, 0.73, 31.72], [-7.68, 0.35, 31.31], [-7.44, 2.99, 30.08], [-11.32, 4.02, 29.96], [-4.44, 4.68, 29.94], [-3.11, 3.86, 29.88], [-9.24, 1.29, 29.57], [-3.06, 2.46, 29.05], [-1.63, 4.66, 29.77], [-0.05, 4.88, 28.93], [-12.29, 1.56, 28.8]], "relaxed_positions_A": [[-9.42, 0.17, 7.51], [-9.42, 1.96, 7.29], [-7.85, 2.53, 8.06], [-7.85, 4.42, 8.16], [-7.85, 1.89, 9.9], [-7.85, 0.01, 9.98], [-9.42, 4.5, 10.81], [-9.42, 2.53, 10.83], [-9.42, 0.0, 12.67], [-9.42, 1.96, 12.7], [-7.85, 2.54, 13.57], [-7.85, 4.43, 13.6], [-7.85, 1.89, 15.33], [-7.85, 0.0, 15.37], [-9.42, 4.51, 16.24], [-9.42, 2.55, 16.27], [-9.42, 0.0, 18.1], [-9.42, 1.96, 18.13], [-7.85, 2.54, 19.0], [-7.85, 4.43, 19.04], [-7.85, 1.89, 20.77], [-7.85, 0.0, 20.8], [-9.42, 4.51, 21.68], [-9.42, 2.55, 21.71], [-9.42, 5.09, 23.53], [-9.43, 1.97, 23.57], [-7.83, 2.57, 24.38], [-7.87, 4.46, 24.46], [-7.86, 1.92, 26.22], [-7.84, 0.02, 26.28], [-9.45, 4.57, 27.1], [-9.44, 2.79, 26.72], [-6.28, 0.17, 7.51], [-6.28, 1.96, 7.29], [-4.71, 2.53, 8.06], [-4.71, 4.42, 8.16], [-4.71, 1.89, 9.9], [-4.71, 0.01, 9.98], [-6.28, 4.5, 10.81], [-6.28, 2.53, 10.83], [-6.28, 0.0, 12.67], [-6.28, 1.96, 12.7], [-4.71, 2.54, 13.57], [-4.71, 4.43, 13.6], [-4.71, 1.89, 15.33], [-4.71, 0.0, 15.37], [-6.28, 4.51, 16.24], [-6.28, 2.55, 16.27], [-6.28, 0.0, 18.1], [-6.28, 1.96, 18.13], [-4.71, 2.54, 19.0], [-4.71, 4.43, 19.04], [-4.71, 1.89, 20.77], [-4.71, 0.0, 20.8], [-6.28, 4.51, 21.68], [-6.28, 2.55, 21.71], [-6.27, 5.09, 23.55], [-6.27, 1.97, 23.57], [-4.69, 2.56, 24.46], [-4.72, 4.45, 24.48], [-4.71, 1.9, 26.26], [-4.7, 0.01, 26.35], [-6.31, 4.55, 27.06], [-6.26, 2.74, 26.94], [-3.14, 0.17, 7.51], [-3.14, 1.96, 7.29], [-1.57, 2.53, 8.06], [-1.57, 4.42, 8.16], [-1.57, 1.89, 9.9], [-1.57, 0.01, 9.98], [-3.14, 4.5, 10.81], [-3.14, 2.53, 10.83], [-3.14, 0.0, 12.67], [-3.14, 1.96, 12.7], [-1.57, 2.54, 13.57], [-1.57, 4.43, 13.6], [-1.57, 1.89, 15.33], [-1.57, 0.0, 15.37], [-3.14, 4.51, 16.24], [-3.14, 2.55, 16.27], [-3.14, 0.0, 18.1], [-3.14, 1.96, 18.13], [-1.57, 2.54, 19.0], [-1.57, 4.43, 19.04], [-1.57, 1.89, 20.77], [-1.57, 0.0, 20.8], [-3.14, 4.51, 21.68], [-3.14, 2.55, 21.71], [-3.15, 5.08, 23.55], [-3.14, 1.96, 23.57], [-1.58, 2.54, 24.46], [-1.55, 4.42, 24.44], [-1.56, 1.85, 26.23], [-1.65, 5.05, 26.23], [-3.13, 4.48, 27.01], [-3.14, 2.62, 27.19], [-0.0, 0.17, 7.51], [-12.57, 1.96, 7.29], [-10.99, 2.53, 8.06], [-10.99, 4.42, 8.16], [-11.0, 1.89, 9.9], [-11.0, 0.01, 9.98], [-0.0, 4.5, 10.81], [-0.0, 2.53, 10.83], [0.0, 0.0, 12.67], [0.0, 1.96, 12.7], [-11.0, 2.54, 13.57], [-11.0, 4.43, 13.6], [-11.0, 1.89, 15.33], [-11.0, 0.0, 15.37], [0.0, 4.51, 16.24], [0.0, 2.55, 16.27], [0.0, 0.0, 18.1], [0.0, 1.96, 18.13], [-11.0, 2.54, 19.0], [-11.0, 4.43, 19.04], [-11.0, 1.89, 20.77], [-11.0, 0.0, 20.8], [0.0, 4.51, 21.68], [0.0, 2.55, 21.71], [-0.02, 5.09, 23.52], [-0.02, 1.95, 23.55], [-11.03, 2.55, 24.37], [-11.01, 4.43, 24.45], [-11.0, 1.88, 26.16], [-10.99, 5.08, 26.22], [-12.57, 4.4, 27.1], [-0.01, 2.44, 27.12], [-12.43, 3.93, 46.09], [-12.03, 0.43, 46.46], [-1.52, 3.72, 45.53], [-4.33, 3.68, 45.48], [-9.28, 1.36, 45.23], [-3.01, 4.26, 44.87], [-2.83, 0.74, 44.69], [-11.23, 3.4, 44.78], [-7.6, 3.13, 44.77], [-0.99, 1.47, 43.05], [-5.11, 1.78, 43.93], [-10.89, 4.06, 43.27], [-7.8, 3.89, 43.39], [-2.87, 3.5, 43.35], [-9.4, 3.49, 42.92], [-10.87, 0.56, 43.36], [-7.73, 0.41, 43.48], [-6.97, 3.28, 42.13], [-11.93, 3.46, 42.21], [-3.08, 0.55, 41.78], [-3.08, 4.04, 41.8], [-8.97, 1.41, 41.26], [-4.45, 3.43, 41.16], [-1.78, 3.37, 41.06], [-6.25, 3.88, 40.38], [-12.53, 3.88, 40.38], [-6.35, 0.48, 40.38], [-0.07, 0.48, 40.38], [-8.05, 3.37, 39.59], [-10.75, 3.38, 39.61], [-3.13, 1.53, 39.46], [-9.4, 4.01, 38.93], [-9.45, 0.51, 38.89], [-5.43, 3.32, 38.69], [-0.8, 3.33, 38.68], [-7.24, 1.55, 37.39], [-11.61, 1.52, 37.39], [-4.71, 4.0, 37.39], [-1.53, 4.01, 37.39], [-9.41, 3.37, 37.39], [-3.12, 3.44, 37.39], [-4.74, 0.5, 37.39], [-1.59, 0.51, 37.39], [-0.79, 3.33, 36.1], [-5.42, 3.32, 36.1], [-9.45, 0.51, 35.9], [-9.4, 4.01, 35.86], [-3.13, 1.54, 35.32], [-10.75, 3.38, 35.18], [-8.05, 3.37, 35.19], [-12.53, 3.88, 34.4], [-6.25, 3.88, 34.4], [-0.07, 0.48, 34.4], [-6.35, 0.48, 34.41], [-1.78, 3.34, 33.71], [-4.45, 3.41, 33.63], [-8.98, 1.45, 33.54], [-3.09, 3.97, 32.93], [-3.06, 0.47, 32.84], [-11.91, 3.54, 32.55], [-7.01, 3.25, 32.71], [-0.88, 1.5, 31.82], [-5.23, 1.58, 31.18], [-10.86, 4.22, 31.53], [-7.76, 3.84, 31.37], [-2.91, 3.22, 31.46], [-9.41, 3.47, 31.7], [-10.75, 0.72, 31.71], [-7.68, 0.35, 31.32], [-7.42, 2.99, 30.07], [-11.3, 4.01, 29.95], [-4.43, 4.66, 29.95], [-3.1, 3.85, 29.89], [-9.24, 1.31, 29.59], [-3.04, 2.45, 29.05], [-1.63, 4.66, 29.78], [-0.04, 4.89, 28.94], [-12.28, 1.56, 28.8]], "largest_force_eV_per_A": 0.077}, "notes_on_the_results": {"warnings": ["Alone, the slab of Ba₂TiSi₂O₈ has states deep in its gap, as a face that isn't fully reconstructed does. Its bare levels, the dipole and the work may therefore be far from a real surface's, and so may the line-up where the crystals hardly bond.", "The joined cell has rearranged, moving an atom of O in Ba₂TiSi₂O₈ by 1.7 Å, and another search could end elsewhere.", "Alone, the slab of Ba₂TiSi₂O₈ has rearranged, moving an atom of O by 1.9 Å. Its bare levels are that slab's, and the work is measured against it."]}, "run_times": ["structure search with the learned potential PET-MAD and D3 (206 atoms): 437 s on 16 vCPUs (AMD EPYC).", "r²SCAN+rVV10 potentials and edges of a bulk crystal in our DFT code, 2 runs (8 to 26 atoms): 5 to 10 s each on 16 vCPUs (AMD EPYC).", "HSE06 band edges of a bulk crystal in our DFT code (8 atoms): 7 s on 16 vCPUs (AMD EPYC).", "HSE06 band edges of a bulk crystal in our DFT code (26 atoms): 10 s on 60 vCPUs (AMD EPYC).", "r²SCAN+rVV10 relaxation of a slab in our DFT code, 3 runs (78 to 206 atoms): 88 to 654 s each on 16 vCPUs (Intel Xeon).", "r²SCAN+rVV10 single point of a slab in our DFT code, 3 runs (78 to 206 atoms): 46 to 213 s each on 16 vCPUs (AMD EPYC, Intel Xeon)."]}